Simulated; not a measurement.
{"material": "Ibam Ti₆Ge₅(010) on Pnma Ca₂Sn(001)", "family": "metals on semiconductors and insulators", "design": {"substrate": "Ca2Sn", "film": "Ti6Ge5", "fit": 1}, "method": "One abrupt interface between two stoichiometric slabs in vacuum, at 0 K, with the film strained to the substrate. Indices are on the axes of each space group's standard setting. Each crystal was relaxed beforehand in r²SCAN+rVV10 in VASP. The learned potential PET-MAD ranked its faces and endings, and with D3 chose the arrangement, and but for magnetic metals and some other magnets set the film's thinning and inner displacements and each slab's far face, which DFT holds as they are. r²SCAN+rVV10 in our DFT code (PAW, 480 eV, dipole correction) relaxed up to 6 Å on each side of the interface, and the same atoms of each slab alone, for up to three pairs of endings. The values are those of the pair with the highest work of separation less the cost of its two cuts, which is the potential's less what the bare slabs gain in DFT. Band edges are those of the unstrained bulk crystals in HSE06, plus any spin–orbit shift from r²SCAN in VASP, lined up by the atoms' potentials in each slab's middle, and followed to the interface along any field there.", "check_against_measurements": {"summary": "The barriers were compared with published measurements on 249 pairs, whatever face was measured and with a pair's two barriers related by its measured gap, and were 0.45 eV off for electrons and 0.53 for holes (root mean square), with the largest misses on wide gaps. Their differences between two substrates under one metal beat predicting none, though for electrons only narrowly without the gaps of over 5 eV, but those between two metals on one substrate didn't: they were 0.44 eV off against 0.38, though 70% of those measured at 0.2 eV or more had the right sign. The works were compared with those of 62 pairs, mostly from liquid drops on ceramics or glass and then raised by 28% (the median by which the solid metals' calculated surface energies exceed their liquids' measured surface tensions), and were 0.76 J/m² too high on average, most of all on nitrides, SiC and diamond, and their differences were worse than predicting none (1.04 against 0.54 J/m²). The dipole is unchecked. Where two metals' barriers were calculated to differ by 0.65 eV or more, the measured difference was typically a third of that, so a ranking of metals is the calculation's, and may not hold in real contacts. The 25 electron barriers that were calculated at 0.6 eV or less, with 1.5 eV or more for holes, were 0.5 eV too low on average. About a fifth of the library was added after this comparison: most of its magnets, ordered alloys and semimetals, every crystal of over 24 atoms, and those with Pr, Nd or a noble gas. Eleven electron barriers with those metals, seven of them Cr's, were then 0.77 eV off, or 0.43 without Cr on BN, which was 2.2 eV too low. Three more were stopped unfinished.", "properties": {"electron barrier": {"bar": "missed, with an error in a change of substrate of 0.63 eV, against a bar of 0.40 and 1.31 for predicting no change", "least_change_taken_as_resolved": "0.65 eV"}, "hole barrier": {"bar": "missed, with an error in a change of substrate of 0.80 eV, against a bar of 0.40 and 1.71 for predicting no change", "least_change_taken_as_resolved": "0.8 eV"}}, "failed": {"a barrier's change between two metals on one substrate": "an error of 0.44 eV, against a bar of 0.40 and 0.38 for predicting no change", "work of separation": "an error in a change of 1.04 J/m², against a bar of 0.45 and 0.54 for predicting no change"}}, "known_limit": "Against measurements of liquid metals on crystals with a gap, this method's works of separation did worse than predicting no change. They are those of ideal, clean faces, and can be many times the measured ones, above all on diamond, SiC and nitrides.", "warnings": ["Nothing tests how far the two crystals would react in time, or whether this interface could be grown. Other faces, endings or oxygen contents can give very different values."], "caution": "Some of these results are doubtful; see the notes after them.", "substrate": {"formula": "Ca2Sn", "space_group": "Pnma", "lattice_lengths_A": [7.907, 5.04, 9.531], "face": "(001)", "cells_in_the_ending": 1, "outer_planes_before_relaxing": "Ca, Sn at 0.7 Å, Ca at 1.1 Å, Ca at 2.4 Å", "on_the_relaxed_bare_face": "each element's outermost atom lies at a depth of 0.0 Å for Ca and 0.6 Å for Sn", "hse06_gap_eV": 0.38, "r2scan_rvv10_gap_without_spin_orbit_coupling_eV": 0.31, "spin_orbit_coupling_included": true, "bare_ionisation_energy_eV": 2.77, "bare_electron_affinity_eV": 2.39}, "film": {"formula": "Ti6Ge5", "space_group": "Ibam", "lattice_lengths_A": [7.916, 16.842, 5.202], "face": "(010)", "cells_in_the_ending": 1, "outer_planes_before_relaxing": "Ti₂Ge₂, Ti₂ at 1.3 Å, Ti₂ at 2.2 Å, Ge₂ at 2.5 Å", "on_the_relaxed_bare_face": "each element's outermost atom lies at a depth of 0.0 Å for Ge and 0.1 Å for Ti", "note": "The lattice lengths are the unstrained crystal's, and the bare levels the strained film's.", "bare_work_function_eV": 3.94}, "fit": "1 cell of Ti₆Ge₅(010) on 1 of Ca₂Sn(001), with [001] along [010], in 39.9 Å² and 74 atoms; the film is strained by −0.1% and −3.1% in the plane and +0.8% along its normal", "values": {"electron_barrier_eV": 0.39, "hole_barrier_eV": -0.01, "work_of_separation_J_per_m2": 1.65, "shortest_distance_across_A": 2.85, "interface_dipole_eV": 1.16}, "standard_errors": {"work_of_separation_J_per_m2": 0.01, "electron_barrier_eV": 0.2, "hole_barrier_eV": 0.2, "interface_dipole_eV": 0.48, "shortest_distance_across_A": 0.01}, "definitions": {"electron_barrier_eV": "The substrate's conduction edge less the Fermi level.", "hole_barrier_eV": "The Fermi level less the substrate's valence edge.", "work_of_separation_J_per_m2": "The energy to part the interface into two relaxed slabs, with the film still strained.", "shortest_distance_across_A": "The shortest distance between an atom of the substrate and one of the film.", "interface_dipole_eV": "How far joining raises the film's levels against the substrate's, from where a common vacuum level puts them.", "standard_errors": "Rough allowances for tied endings, a field in a slab, charge in r²SCAN's bands or a semimetal's gap on the k-mesh. They aren't statistical, and leave out the method's own error."}, "search": ["the learned potential PET-MAD, with D3's dispersion, relaxed 32 placings of 2 pairs of endings, and has a work of separation of 1.74 J/m² for this one", "Ca₂Sn ends, before relaxing and in one cell of its face, in Ca, Sn at 0.7 Å, Ca at 1.1 Å, Ca at 2.4 Å", "Ti₆Ge₅ ends, before relaxing and in one cell of its face, in Ti₂Ge₂, Ti₂ at 1.3 Å, Ti₂ at 2.2 Å, Ge₂ at 2.5 Å"], "other_endings": ["in the same DFT with Ti₆Ge₅ ending in Ge₂, Ti₂Ge₂ at 1.1 Å, Ti₂ at 2.4 Å, which ranks 0.04 J/m² behind: electron barrier 0.38 eV, hole barrier 0.00 eV, dipole +2.03 eV and work of separation 1.63 J/m², with a bare work function of 4.79 eV for Ti₆Ge₅ and Ge–Sn nearest across (its joined cell's furthest atom, of Ge, moved 0.50 Å; less sure, for charge in r²SCAN's own bands)", "another pair of endings ties with the first, in this ranking or in the potential's alone, so its values could have come first"], "bonding": "shortest distance across 2.85 Å (Ge–Sn, the film's atom first); contacts within 1.17 times their covalent radii and 0.7 Å of both atoms' shortest: Ge–Sn 2.5 per nm² at 2.85 Å, Ge–Ca 5.0 per nm² at 2.85–2.95 Å, Ti–Ca 15.1 per nm² at 3.23–3.89 Å, Ti–Sn 10.0 per nm² at 3.24–3.40 Å", "structure": {"cell_A": [[5.04, 0.0, 0.0], [0.0, 7.907, 0.0], [0.0, 0.0, 53.76]], "symbols": "Ca Sn Ca Ca Sn Ca Ca Sn Ca Ca Sn Ca Ca Sn Ca Ca Sn Ca Ca Sn Ca Ca Sn Ca Ca Sn Ca Ca Sn Ca Ge Ge Ti Ti Ge Ge Ti Ti Ti Ti Ge Ge Ge Ge Ti Ti Ti Ti Ge Ge Ti Ti Ge Ge Ti Ti Ge Ge Ti Ti Ti Ti Ge Ge Ge Ge Ti Ti Ti Ti Ge Ge Ti Ti", "substrate_atoms": 30, "positions_from_the_learned_potential_A": [[3.78, 3.78, 7.17], [1.26, 2.05, 7.74], [1.25, 6.81, 7.87], [3.78, 1.15, 9.34], [3.77, 5.93, 9.64], [1.26, 3.79, 10.42], [1.26, 7.76, 11.63], [3.78, 1.98, 12.37], [3.78, 5.2, 12.74], [1.26, 2.71, 14.09], [1.26, 5.93, 14.46], [3.78, 0.18, 15.17], [3.78, 4.13, 16.43], [1.26, 1.97, 17.14], [1.26, 6.67, 17.5], [3.78, 1.24, 18.86], [3.78, 5.93, 19.22], [1.26, 3.77, 19.93], [1.26, 7.73, 21.2], [3.78, 1.98, 21.9], [3.78, 5.2, 22.27], [1.26, 2.71, 23.62], [1.26, 5.93, 23.99], [3.78, 0.18, 24.67], [3.77, 4.05, 25.91], [1.25, 1.86, 26.56], [1.26, 6.67, 27.14], [3.78, 1.09, 28.42], [3.76, 5.58, 29.3], [1.24, 3.76, 29.15], [4.99, 4.64, 46.58], [2.48, 4.63, 46.59], [3.73, 6.8, 45.95], [1.21, 2.48, 45.95], [3.73, 1.62, 45.9], [1.21, 7.66, 45.9], [1.21, 5.59, 44.33], [3.73, 3.68, 44.33], [4.99, 0.68, 43.76], [2.47, 0.69, 43.76], [1.21, 3.04, 43.4], [3.73, 6.24, 43.4], [3.73, 2.24, 42.02], [1.21, 7.03, 42.02], [4.99, 4.64, 41.72], [2.47, 4.64, 41.72], [3.73, 7.73, 40.88], [1.21, 1.54, 40.88], [1.21, 3.86, 39.62], [3.73, 5.41, 39.61], [1.21, 6.55, 39.55], [3.73, 2.72, 39.55], [2.47, 0.68, 38.48], [4.99, 0.68, 38.48], [1.21, 2.72, 37.41], [3.73, 6.55, 37.41], [1.21, 5.41, 37.35], [3.74, 3.87, 37.35], [3.73, 1.56, 36.09], [1.22, 7.69, 36.05], [2.47, 4.65, 35.25], [5.0, 4.66, 35.25], [3.74, 7.03, 34.92], [1.21, 2.23, 34.96], [1.21, 6.19, 33.49], [3.73, 3.05, 33.62], [2.46, 0.69, 33.2], [5.01, 0.69, 33.2], [1.22, 3.62, 32.64], [3.73, 5.54, 32.54], [3.73, 7.79, 31.09], [1.22, 1.57, 30.97], [3.74, 2.74, 31.16], [1.21, 6.72, 30.99]], "relaxed_positions_A": [[3.78, 3.78, 7.17], [1.26, 2.05, 7.74], [1.25, 6.81, 7.87], [3.78, 1.15, 9.34], [3.77, 5.93, 9.64], [1.26, 3.79, 10.42], [1.26, 7.76, 11.63], [3.78, 1.98, 12.37], [3.78, 5.2, 12.74], [1.26, 2.71, 14.09], [1.26, 5.93, 14.46], [3.78, 0.18, 15.17], [3.78, 4.13, 16.43], [1.26, 1.97, 17.14], [1.26, 6.67, 17.5], [3.78, 1.24, 18.86], [3.78, 5.93, 19.22], [1.26, 3.77, 19.93], [1.26, 7.73, 21.2], [3.78, 1.98, 21.9], [3.78, 5.2, 22.27], [1.26, 2.71, 23.62], [1.26, 5.93, 23.99], [3.78, 0.19, 24.66], [3.77, 4.02, 25.95], [1.25, 1.86, 26.55], [1.25, 6.65, 27.15], [3.77, 1.1, 28.42], [3.76, 5.59, 29.31], [1.24, 3.74, 29.19], [5.0, 4.63, 46.63], [2.48, 4.62, 46.64], [3.74, 6.79, 46.0], [1.21, 2.46, 46.0], [3.74, 1.61, 45.95], [1.22, 7.64, 45.95], [1.22, 5.58, 44.38], [3.74, 3.67, 44.38], [5.0, 0.67, 43.82], [2.48, 0.67, 43.82], [1.22, 3.02, 43.45], [3.74, 6.23, 43.45], [3.74, 2.23, 42.08], [1.22, 7.02, 42.08], [5.0, 4.62, 41.77], [2.48, 4.63, 41.77], [3.74, 7.72, 40.93], [1.22, 1.53, 40.93], [1.22, 3.85, 39.67], [3.74, 5.4, 39.67], [1.22, 6.54, 39.61], [3.74, 2.71, 39.61], [2.48, 0.67, 38.54], [5.0, 0.67, 38.54], [1.22, 2.71, 37.46], [3.74, 6.54, 37.46], [1.22, 5.4, 37.4], [3.74, 3.85, 37.4], [3.74, 1.56, 36.12], [1.22, 7.67, 36.12], [2.48, 4.63, 35.3], [5.0, 4.63, 35.3], [3.74, 7.02, 34.96], [1.22, 2.22, 34.99], [1.22, 6.18, 33.55], [3.74, 3.03, 33.66], [2.47, 0.67, 33.25], [5.01, 0.67, 33.24], [1.22, 3.61, 32.67], [3.74, 5.55, 32.58], [3.74, 7.8, 31.11], [1.22, 1.53, 31.0], [3.75, 2.76, 31.19], [1.22, 6.69, 31.04]], "largest_force_eV_per_A": 0.013}, "notes_on_the_results": {"warnings": ["The Fermi level has reached r²SCAN's own valence band, whose carriers hold it back, so the barriers are less sure. The edges are read just behind the relaxed atoms.", "A negative barrier's size isn't reliable, since the edges were corrected after the charge had settled, and the k-mesh misses the band's extremum. It means that there is little or no barrier, and that the other is about the gap."]}, "run_times": ["structure search with the learned potential PET-MAD and D3 (74 atoms): 166 s on 16 vCPUs (AMD EPYC).", "r²SCAN+rVV10 potentials and edges of a bulk crystal in our DFT code (12 atoms): 7 s on 16 vCPUs (AMD EPYC).", "HSE06 band edges of a bulk crystal in our DFT code (12 atoms): 13 s on 16 vCPUs (AMD EPYC).", "r²SCAN+rVV10 relaxation of a slab in our DFT code, 5 runs (30 to 74 atoms): 53 to 242 s each on 16 vCPUs (AMD EPYC, Intel Xeon).", "r²SCAN+rVV10 single point of a slab in our DFT code, 5 runs (30 to 74 atoms): 42 to 239 s each on 16 vCPUs (AMD EPYC, Intel Xeon)."]}